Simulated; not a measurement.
{"series": "Ordered monolayers: R = octadecyl; bare Ni(111); 5.50 molecules per nm²", "what_changes": "the head", "about": "These values are gathered from the members' own records, and the series may have further members that aren't given here. A pair of members is compared in the methods that have both. The methods disagree on it if two put it in opposite orders, each by more than any stated margin, and it's otherwise too close to tell if one is within that margin. Signs are counted likewise. A percentage is null where the mean size is within the margin. Agreement between methods doesn't show that they're right.", "quantities": [{"quantity": "the energy of the equation, per molecule, in eV", "methods_and_checks": ["Plane-wave PAW DFT in VASP 6.6.1, at 0 K with no vibrations. rev-vdW-DF2 relaxed the structures, and r²SCAN+rVV10, optB88-vdW and BEEF-vdW are single points on those. These calculations missed our marks against measured monolayers, as their changes of work function are off by 69 to 87%, mostly too negative, and their energies are unchecked. A second, harder search of 55 random layers found a packing over 0.1 eV lower for 3 of them, by up to 0.3 eV (16%). It moved their changes of work function, which depend strongly on the packing, by about 0.14 eV (12%) on average, and by up to 1.6 eV."], "members": [{"member": "R–COOH → RCOO* + ½ H₂", "note": "The layer's relaxation hadn't ended, at a largest force of 0.14 eV/Å.", "rev-vdW-DF2": -2.28, "r²SCAN+rVV10": -2.65, "optB88-vdW": -3.04, "BEEF-vdW": -1.61}, {"member": "R–C≡CH → RCC* + ½ H₂", "rev-vdW-DF2": -3.29, "r²SCAN+rVV10": -3.46, "optB88-vdW": -3.77, "BEEF-vdW": -2.22}, {"member": "R–NH₂ → RNH₂*", "rev-vdW-DF2": -2.2, "r²SCAN+rVV10": -2.32, "optB88-vdW": -2.84, "BEEF-vdW": -1.42}, {"member": "R–SH → RS* + ½ H₂", "rev-vdW-DF2": -3.11, "r²SCAN+rVV10": -3.26, "optB88-vdW": -3.69, "BEEF-vdW": -2.27}], "agreement": {"margin": 0.1, "all methods": {"on_each_member's_sign": {"agree": 4, "disagree": 0}, "on_each_pair's_order": {"agree": 4, "disagree": 0, "too_close_to_tell": 2}}, "r²SCAN+rVV10 against rev-vdW-DF2": {"on_each_member's_sign": {"agree": 4, "disagree": 0}, "on_each_pair's_order": {"agree": 5, "disagree": 0, "too_close_to_tell": 1}, "mean_difference": -0.202, "mean_absolute_difference_as_percent_of_the_mean_size": 7.4, "mean_absolute_difference_in_changes_between_members_as_percent_of_their_mean_size": 18.8}, "optB88-vdW against rev-vdW-DF2": {"on_each_member's_sign": {"agree": 4, "disagree": 0}, "on_each_pair's_order": {"agree": 4, "disagree": 0, "too_close_to_tell": 2}, "mean_difference": -0.615, "mean_absolute_difference_as_percent_of_the_mean_size": 22.6, "mean_absolute_difference_in_changes_between_members_as_percent_of_their_mean_size": 22.0}, "BEEF-vdW against rev-vdW-DF2": {"on_each_member's_sign": {"agree": 4, "disagree": 0}, "on_each_pair's_order": {"agree": 4, "disagree": 0, "too_close_to_tell": 2}, "mean_difference": 0.84, "mean_absolute_difference_as_percent_of_the_mean_size": 30.9, "mean_absolute_difference_in_changes_between_members_as_percent_of_their_mean_size": 30.7}}}, {"quantity": "the change of work function, in eV", "methods_and_checks": ["Plane-wave PAW DFT in VASP 6.6.1, at 0 K with no vibrations. rev-vdW-DF2 relaxed the structures, and r²SCAN+rVV10, optB88-vdW and BEEF-vdW are single points on those. These calculations missed our marks against measured monolayers, as their changes of work function are off by 69 to 87%, mostly too negative, and their energies are unchecked. A second, harder search of 55 random layers found a packing over 0.1 eV lower for 3 of them, by up to 0.3 eV (16%). It moved their changes of work function, which depend strongly on the packing, by about 0.14 eV (12%) on average, and by up to 1.6 eV."], "members": [{"member": "R–COOH → RCOO* + ½ H₂", "note": "The layer's relaxation hadn't ended, at a largest force of 0.14 eV/Å.", "rev-vdW-DF2": -1.55, "r²SCAN+rVV10": -1.38, "optB88-vdW": -1.49, "BEEF-vdW": -1.34}, {"member": "R–C≡CH → RCC* + ½ H₂", "rev-vdW-DF2": -1.52, "r²SCAN+rVV10": -1.29, "optB88-vdW": -1.47, "BEEF-vdW": -1.32}, {"member": "R–NH₂ → RNH₂*", "rev-vdW-DF2": -3.41, "r²SCAN+rVV10": -3.29, "optB88-vdW": -3.37, "BEEF-vdW": -3.33}, {"member": "R–SH → RS* + ½ H₂", "rev-vdW-DF2": -1.85, "r²SCAN+rVV10": -1.68, "optB88-vdW": -1.81, "BEEF-vdW": -1.65}], "agreement": {"margin": 0.3, "all methods": {"on_each_member's_sign": {"agree": 4, "disagree": 0}, "on_each_pair's_order": {"agree": 4, "disagree": 0, "too_close_to_tell": 2}}, "r²SCAN+rVV10 against rev-vdW-DF2": {"on_each_member's_sign": {"agree": 4, "disagree": 0}, "on_each_pair's_order": {"agree": 4, "disagree": 0, "too_close_to_tell": 2}, "mean_difference": 0.173, "mean_absolute_difference_as_percent_of_the_mean_size": 8.3, "mean_absolute_difference_in_changes_between_members_as_percent_of_their_mean_size": 5.5}, "optB88-vdW against rev-vdW-DF2": {"on_each_member's_sign": {"agree": 4, "disagree": 0}, "on_each_pair's_order": {"agree": 4, "disagree": 0, "too_close_to_tell": 2}, "mean_difference": 0.0475, "mean_absolute_difference_as_percent_of_the_mean_size": 2.3, "mean_absolute_difference_in_changes_between_members_as_percent_of_their_mean_size": 1.2}, "BEEF-vdW against rev-vdW-DF2": {"on_each_member's_sign": {"agree": 4, "disagree": 0}, "on_each_pair's_order": {"agree": 4, "disagree": 0, "too_close_to_tell": 2}, "mean_difference": 0.173, "mean_absolute_difference_as_percent_of_the_mean_size": 8.3, "mean_absolute_difference_in_changes_between_members_as_percent_of_their_mean_size": 6.5}}}]}